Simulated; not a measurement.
{"material": "I4/mmm Sr₄As₂O(001) on Pca2₁ HfO₂(100)", "family": "junctions of semiconductors and insulators", "design": {"substrate": "HfO2 Pca2_1", "film": "Sr4As2O", "fit": 1}, "method": "One abrupt interface between two stoichiometric slabs in vacuum, at 0 K, with the film strained to the substrate. Indices are on the axes of each space group's standard setting. Each crystal was relaxed beforehand in r²SCAN+rVV10 in VASP. The learned potential PET-MAD ranked its faces and endings, and with D3 chose the arrangement, and but for magnetic metals and some other magnets set the film's thinning and inner displacements and each slab's far face, which DFT holds as they are. r²SCAN+rVV10 in our DFT code (PAW, 480 eV, dipole correction) relaxed up to 6 Å on each side of the interface, and the same atoms of each slab alone, for up to three pairs of endings. The values are those of the pair with the highest work of separation less the cost of its two cuts, which is the potential's less what the bare slabs gain in DFT. Band edges are those of the unstrained bulk crystals in HSE06, plus any spin–orbit shift from r²SCAN in VASP, lined up by the atoms' potentials in each slab's middle, and followed to the interface along any field there.", "check_against_measurements": {"summary": "The valence offsets were compared with published measurements on 103 pairs, whatever face was measured, and the conduction offsets on 40, many of them derived from measured gaps. They were 0.91 and 0.93 eV off (root mean square). Half of the valence offsets were within 0.38 eV, but 19 missed by over 1 eV, and the worst by 3.9 eV. Sorted afterwards, those with a face that is said to be made neutral by a partly filled plane, or with a warning of a field, did no better than predicting no change, and those with a gap of over 6 eV were about 1.2 eV off. The work and the dipole are unchecked. About a fifth of the library was added after this comparison: most of its magnets, ordered alloys and semimetals, every crystal of over 24 atoms, and those with Pr, Nd or a noble gas.", "properties": {"valence offset": {"bar": "missed, with a mean error in a change of 0.92 eV, against a bar of 0.35 and 1.76 for predicting no change", "least_change_taken_as_resolved": "0.95 eV"}, "conduction offset": {"bar": "missed, with a mean error in a change of 0.70 eV, against a bar of 0.35 and 1.42 for predicting no change", "least_change_taken_as_resolved": "0.95 eV"}}}, "known_limit": "Our DFT code often warns that a k-mesh, which is shifted off Γ, lacks the crystal's symmetry. For 107 bulk crystals with that warning, the HSE06 gaps were within 0.1 eV of VASP's. Its effect on the slabs is untested.", "warnings": ["Nothing tests how far the two crystals would react in time, or whether this interface could be grown. Other faces, endings or oxygen contents can give very different values."], "caution": "Some of these results are doubtful; see the notes after them.", "substrate": {"formula": "HfO2", "space_group": "Pca2_1", "lattice_lengths_A": [5.223, 5.015, 5.037], "face": "(100)", "cells_in_the_ending": 1, "outer_planes_before_relaxing": "O, O at 0.5 Å, Hf at 1.1 Å, Hf at 1.4 Å (the cut goes through a plane of O₂, and leaves it partly filled, with O)", "on_the_relaxed_bare_face": "each element's outermost atom lies at a depth of 0.0 Å for O and 0.9 Å for Hf", "hse06_gap_eV": 6.04, "r2scan_rvv10_gap_without_spin_orbit_coupling_eV": 4.95, "spin_orbit_coupling_included": true, "bare_ionisation_energy_eV": 8.8, "bare_electron_affinity_eV": 2.76}, "film": {"formula": "Sr4As2O", "space_group": "I4/mmm", "lattice_lengths_A": [4.839, 4.839, 16.302], "face": "(001)", "cells_in_the_ending": 1, "outer_planes_before_relaxing": "Sr, As at 0.6 Å, Sr₂O at 2.8 Å", "on_the_relaxed_bare_face": "each element's outermost atom lies at a depth of 0.0 Å for Sr, 0.5 Å for As and 2.5 Å for O", "note": "The lattice lengths are the unstrained crystal's, and the bare levels the strained film's.", "hse06_gap_eV": 1.75, "r2scan_rvv10_gap_without_spin_orbit_coupling_eV": 1.52, "spin_orbit_coupling_included": true, "bare_ionisation_energy_eV": 3.95, "bare_electron_affinity_eV": 2.2}, "fit": "1 cell of Sr₄As₂O(001) on 1 of HfO₂(100), with [100] along [010], in 25.3 Å² and 63 atoms; the film is strained by +4.1% and +3.6% in the plane and −1.6% along its normal", "values": {"valence_offset_eV": 3.38, "conduction_offset_eV": -0.92, "work_of_separation_J_per_m2": 1.27, "shortest_distance_across_A": 2.52, "interface_dipole_eV": -1.48, "alignment": "straddling (type I), with the lower conduction edge in Sr₄As₂O and the higher valence edge in Sr₄As₂O"}, "standard_errors": {}, "definitions": {"valence_offset_eV": "The film's valence edge less the substrate's.", "conduction_offset_eV": "The film's conduction edge less the substrate's.", "work_of_separation_J_per_m2": "The energy to part the interface into two relaxed slabs, with the film still strained.", "shortest_distance_across_A": "The shortest distance between an atom of the substrate and one of the film.", "interface_dipole_eV": "How far joining raises the film's levels against the substrate's, from where a common vacuum level puts them."}, "search": ["the learned potential PET-MAD, with D3's dispersion, relaxed 32 placings, and has a work of separation of 1.34 J/m² for this one", "HfO₂ ends, before relaxing and in one cell of its face, in O, O at 0.5 Å, Hf at 1.1 Å, Hf at 1.4 Å (the cut goes through a plane of O₂, and leaves it partly filled, with O)", "Sr₄As₂O ends, before relaxing and in one cell of its face, in Sr, As at 0.6 Å, Sr₂O at 2.8 Å"], "other_endings": [], "bonding": "shortest distance across 2.52 Å (Sr–O, the film's atom first); contacts within 1.17 times their covalent radii and 0.7 Å of both atoms' shortest: Sr–O 7.9 per nm² at 2.52–2.54 Å, As–Hf 4.0 per nm² at 2.92 Å", "structure": {"cell_A": [[5.015, 0.0, 0.0], [0.0, 5.037, 0.0], [0.0, 0.0, 56.0]], "symbols": "O O Hf Hf O O O O Hf Hf O O O O Hf Hf O O O O Hf Hf O O O O Hf Hf O O O O Hf Hf O O O O Hf Hf O O Sr As Sr Sr O As Sr Sr As Sr Sr O As Sr Sr As Sr Sr O As Sr", "substrate_atoms": 42, "positions_from_the_learned_potential_A": [[0.01, 3.82, 7.34], [2.46, 1.13, 7.53], [1.2, 2.53, 8.28], [3.79, 4.99, 8.46], [2.72, 3.43, 9.14], [0.08, 1.29, 9.39], [0.11, 3.79, 9.93], [2.74, 0.84, 10.27], [3.82, 2.52, 10.87], [1.18, 5.01, 11.19], [2.18, 3.27, 11.76], [4.83, 1.26, 12.18], [4.82, 3.77, 12.49], [2.15, 0.69, 12.98], [1.17, 2.52, 13.5], [3.85, 0.0, 13.84], [2.87, 3.21, 14.36], [0.2, 1.26, 14.89], [0.2, 3.78, 15.05], [2.87, 0.69, 15.59], [3.85, 2.52, 16.11], [1.17, 0.0, 16.45], [2.15, 3.21, 16.97], [4.81, 1.26, 17.5], [4.81, 3.78, 17.66], [2.15, 0.69, 18.2], [1.17, 2.52, 18.72], [3.85, 0.0, 19.06], [2.87, 3.21, 19.58], [0.16, 1.26, 20.05], [0.18, 3.82, 20.47], [2.81, 0.75, 20.84], [3.8, 2.47, 21.32], [1.17, 0.06, 21.77], [2.37, 3.48, 22.32], [0.17, 1.64, 22.54], [0.08, 4.22, 23.53], [2.57, 0.98, 23.64], [1.36, 2.61, 23.97], [3.88, 0.12, 24.85], [2.53, 3.61, 25.25], [0.19, 1.66, 25.3], [1.37, 2.63, 48.66], [3.87, 0.09, 48.15], [1.37, 0.1, 46.01], [3.88, 2.61, 46.01], [1.37, 2.61, 46.1], [3.88, 0.1, 43.82], [1.37, 2.62, 43.2], [3.88, 0.1, 40.73], [1.37, 2.62, 40.11], [3.88, 2.62, 37.95], [1.37, 0.1, 37.96], [3.88, 0.1, 37.96], [1.37, 2.61, 35.8], [3.88, 0.1, 35.18], [1.37, 2.62, 32.71], [3.88, 0.1, 32.09], [1.37, 0.1, 29.95], [3.88, 2.61, 29.95], [1.37, 2.62, 30.05], [3.87, 0.09, 27.82], [1.38, 2.64, 27.25]], "relaxed_positions_A": [[0.01, 3.82, 7.34], [2.46, 1.13, 7.53], [1.2, 2.53, 8.28], [3.79, 4.99, 8.46], [2.72, 3.43, 9.14], [0.08, 1.29, 9.39], [0.11, 3.79, 9.93], [2.74, 0.84, 10.27], [3.82, 2.52, 10.87], [1.18, 5.01, 11.19], [2.18, 3.27, 11.76], [4.83, 1.26, 12.18], [4.82, 3.77, 12.49], [2.15, 0.69, 12.98], [1.17, 2.52, 13.5], [3.85, 0.0, 13.84], [2.87, 3.21, 14.36], [0.2, 1.26, 14.89], [0.2, 3.78, 15.05], [2.87, 0.69, 15.59], [3.85, 2.52, 16.11], [1.17, 0.0, 16.45], [2.15, 3.21, 16.97], [4.81, 1.26, 17.5], [4.81, 3.78, 17.66], [2.15, 0.69, 18.2], [1.17, 2.52, 18.72], [3.85, 0.0, 19.06], [2.87, 3.21, 19.58], [0.17, 1.26, 20.02], [0.18, 3.82, 20.45], [2.82, 0.75, 20.82], [3.81, 2.46, 21.32], [1.2, 0.03, 21.79], [2.37, 3.44, 22.3], [0.18, 1.62, 22.51], [0.08, 4.19, 23.51], [2.56, 0.94, 23.61], [1.36, 2.58, 23.98], [3.87, 0.08, 24.85], [2.54, 3.57, 25.23], [0.18, 1.63, 25.28], [1.36, 2.61, 48.63], [3.86, 0.07, 48.12], [1.36, 0.08, 45.98], [3.87, 2.6, 45.98], [1.36, 2.6, 46.07], [3.87, 0.08, 43.79], [1.36, 2.6, 43.18], [3.87, 0.08, 40.7], [1.36, 2.6, 40.08], [3.87, 2.6, 37.93], [1.36, 0.08, 37.93], [3.87, 0.08, 37.93], [1.36, 2.6, 35.77], [3.87, 0.08, 35.16], [1.36, 2.6, 32.68], [3.87, 0.08, 32.07], [1.36, 0.08, 29.94], [3.87, 2.6, 29.95], [1.36, 2.6, 29.98], [3.86, 0.07, 27.77], [1.37, 2.61, 27.27]], "largest_force_eV_per_A": 0.014}, "notes_on_the_results": {"warnings": ["HfO₂'s bare levels, and so the dipole, are those of its partly filled plane, and may be far from a real surface's. So may the line-up, where the crystals hardly bond."]}, "run_times": ["structure search with the learned potential PET-MAD and D3 (63 atoms): 87 s on 16 vCPUs (Intel Xeon).", "r²SCAN+rVV10 potentials and edges of a bulk crystal in our DFT code, 2 runs (7 to 12 atoms): 9 to 10 s each on 16 vCPUs (Intel Xeon).", "HSE06 band edges of a bulk crystal in our DFT code, 2 runs (7 to 12 atoms): 8 to 11 s each on 16 vCPUs (AMD EPYC).", "r²SCAN+rVV10 relaxation of a slab in our DFT code, 3 runs (21 to 63 atoms): 39 to 207 s each on 16 vCPUs (Intel Xeon).", "r²SCAN+rVV10 single point of a slab in our DFT code, 3 runs (21 to 63 atoms): 14 to 99 s each on 16 vCPUs (Intel Xeon)."]}